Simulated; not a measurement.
{"material": "C2/m As₂Te₃(100) on Fm-3m LiH(100)", "family": "junctions of semiconductors and insulators", "design": {"substrate": "LiH", "film": "As2Te3", "fit": 1}, "method": "One abrupt interface between two stoichiometric slabs in vacuum, at 0 K, with the film strained to the substrate. Indices are on the axes of each space group's standard setting. Each crystal was relaxed beforehand in r²SCAN+rVV10 in VASP. The learned potential PET-MAD ranked its faces and endings, and with D3 chose the arrangement, and but for magnetic metals and some other magnets set the film's thinning and inner displacements and each slab's far face, which DFT holds as they are. r²SCAN+rVV10 in our DFT code (PAW, 480 eV, dipole correction) relaxed up to 6 Å on each side of the interface, and the same atoms of each slab alone, for up to three pairs of endings. The values are those of the pair with the highest work of separation less the cost of its two cuts, which is the potential's less what the bare slabs gain in DFT. Band edges are those of the unstrained bulk crystals in HSE06, plus any spin–orbit shift from r²SCAN in VASP, lined up by the atoms' potentials in each slab's middle, and followed to the interface along any field there.", "check_against_measurements": {"summary": "The valence offsets were compared with published measurements on 103 pairs, whatever face was measured, and the conduction offsets on 40, many of them derived from measured gaps. They were 0.91 and 0.93 eV off (root mean square). Half of the valence offsets were within 0.38 eV, but 19 missed by over 1 eV, and the worst by 3.9 eV. Sorted afterwards, those with a face that is said to be made neutral by a partly filled plane, or with a warning of a field, did no better than predicting no change, and those with a gap of over 6 eV were about 1.2 eV off. The work and the dipole are unchecked. About a fifth of the library was added after this comparison: most of its magnets, ordered alloys and semimetals, every crystal of over 24 atoms, and those with Pr, Nd or a noble gas.", "properties": {"valence offset": {"bar": "missed, with a mean error in a change of 0.92 eV, against a bar of 0.35 and 1.76 for predicting no change", "least_change_taken_as_resolved": "0.95 eV"}, "conduction offset": {"bar": "missed, with a mean error in a change of 0.70 eV, against a bar of 0.35 and 1.42 for predicting no change", "least_change_taken_as_resolved": "0.95 eV"}}}, "known_limit": "Our DFT code often warns that a k-mesh, which is shifted off Γ, lacks the crystal's symmetry. For 107 bulk crystals with that warning, the HSE06 gaps were within 0.1 eV of VASP's. Its effect on the slabs is untested.", "warnings": ["Spin–orbit coupling may close or invert As₂Te₃'s gap, which these edges don't allow for, so they may be out by a few tenths of an eV.", "Nothing tests how far the two crystals would react in time, or whether this interface could be grown. Other faces, endings or oxygen contents can give very different values."], "substrate": {"formula": "LiH", "space_group": "Fm-3m", "lattice_lengths_A": [3.991, 3.991, 3.991], "face": "(100)", "cells_in_the_ending": 1, "outer_planes_before_relaxing": "LiH, LiH at 2.0 Å", "on_the_relaxed_bare_face": "each element's outermost atom lies at a depth of 0.0 Å for H and 0.0 Å for Li", "hse06_gap_eV": 3.96, "r2scan_rvv10_gap_without_spin_orbit_coupling_eV": 3.59, "spin_orbit_coupling_included": false, "bare_ionisation_energy_eV": 5.19, "bare_electron_affinity_eV": 1.23}, "film": {"formula": "As2Te3", "space_group": "C2/m", "lattice_lengths_A": [14.653, 4.022, 10.022], "face": "(100)", "cells_in_the_ending": 1, "outer_planes_before_relaxing": "Te, AsTe at 1.3 Å, AsTe at 2.6 Å", "on_the_relaxed_bare_face": "each element's outermost atom lies at a depth of 0.0 Å for Te and 1.2 Å for As", "note": "The lattice lengths are the unstrained crystal's, and the bare levels the strained film's.", "hse06_gap_eV": 0.67, "r2scan_rvv10_gap_without_spin_orbit_coupling_eV": 0.57, "spin_orbit_coupling_included": true, "bare_ionisation_energy_eV": 4.86, "bare_electron_affinity_eV": 4.19}, "fit": "2 cells of As₂Te₃(100) on 10 of LiH(100), with [010] along [001], in 79.6 Å² and 260 atoms; the film is strained by −0.4% and −0.8% in the plane and +0.7% along its normal", "values": {"valence_offset_eV": 0.6, "conduction_offset_eV": -2.7, "work_of_separation_J_per_m2": 0.17, "shortest_distance_across_A": 3.06, "interface_dipole_eV": 0.27, "alignment": "straddling (type I), with the lower conduction edge in As₂Te₃ and the higher valence edge in As₂Te₃"}, "standard_errors": {}, "definitions": {"valence_offset_eV": "The film's valence edge less the substrate's.", "conduction_offset_eV": "The film's conduction edge less the substrate's.", "work_of_separation_J_per_m2": "The energy to part the interface into two relaxed slabs, with the film still strained.", "shortest_distance_across_A": "The shortest distance between an atom of the substrate and one of the film.", "interface_dipole_eV": "How far joining raises the film's levels against the substrate's, from where a common vacuum level puts them."}, "search": ["the learned potential PET-MAD, with D3's dispersion, relaxed 32 placings, and has a work of separation of 0.34 J/m² for this one", "LiH ends, before relaxing and in one cell of its face, in LiH, LiH at 2.0 Å", "As₂Te₃ ends, before relaxing and in one cell of its face, in Te, AsTe at 1.3 Å, AsTe at 2.6 Å"], "other_endings": [], "bonding": "shortest distance across 3.06 Å (Te–H, the film's atom first); contacts within 1.17 times their covalent radii and 0.7 Å of both atoms' shortest: Te–Li 2.5 per nm² at 3.07–3.08 Å", "structure": {"cell_A": [[2.822, 2.822, 0.0], [-14.11, 14.11, 0.0], [0.0, 0.0, 60.48]], "symbols": "Li H Li H Li H Li H Li H Li H Li H Li H Li H Li H Li H Li H Li H Li H Li H Li H Li H Li H Li H Li H Li H Li H Li H Li H Li H Li H Li H Li H Li H Li H Li H Li H Li H Li H Li H Li H Li H Li H Li H Li H Li H Li H Li H Li H Li H Li H Li H Li H Li H Li H Li H Li H Li H Li H Li H Li H Li H Li H Li H Li H Li H Li H Li H Li H Li H Li H Li H Li H Li H Li H Li H Li H Li H Li H Li H Li H Li H Li H Li H Li H Li H Li H Li H Li H Li H Li H Li H Li H Li H Li H Te As Te As Te Te As Te As Te Te As Te As Te Te As Te As Te Te As Te As Te Te As Te As Te Te As Te As Te Te As Te As Te Te As Te As Te Te As Te As Te Te As Te As Te Te As Te As Te Te As Te As Te Te As Te As Te Te As Te As Te Te As Te As Te", "substrate_atoms": 180, "positions_from_the_learned_potential_A": [[-8.47, 14.11, 6.92], [-9.88, 12.7, 6.86], [-9.88, 12.7, 8.84], [-11.29, 11.29, 8.84], [-8.47, 14.11, 10.82], [-9.88, 12.7, 10.82], [-9.88, 12.7, 12.82], [-11.29, 14.11, 12.82], [-11.29, 11.29, 14.81], [-9.88, 12.7, 14.81], [-9.88, 12.7, 16.81], [-8.47, 11.29, 16.81], [-8.47, 14.1, 18.78], [-9.87, 12.69, 18.75], [-9.88, 12.69, 20.72], [-8.46, 14.09, 20.69], [-8.49, 14.12, 22.68], [-9.89, 12.66, 22.56], [-11.29, 14.11, 6.92], [-12.7, 12.7, 6.86], [-9.88, 15.52, 8.84], [-11.29, 14.11, 8.84], [-11.29, 14.11, 10.82], [-12.7, 12.7, 10.82], [-12.7, 12.7, 12.82], [-11.29, 16.93, 12.82], [-11.29, 14.11, 14.81], [-12.7, 12.7, 14.81], [-9.88, 15.52, 16.81], [-8.47, 14.11, 16.81], [-11.29, 14.12, 18.78], [-12.7, 12.71, 18.75], [-12.69, 12.71, 20.74], [-11.29, 14.13, 20.71], [-11.24, 14.11, 22.74], [-12.68, 12.74, 22.59], [-5.65, 11.29, 6.92], [-7.05, 9.88, 6.86], [-7.06, 9.88, 8.84], [-8.46, 8.47, 8.84], [-5.64, 11.29, 10.82], [-7.06, 9.88, 10.82], [-7.06, 9.88, 12.82], [-8.47, 11.29, 12.82], [-5.64, 11.29, 14.81], [-7.06, 9.88, 14.81], [-7.06, 9.88, 16.81], [-5.64, 8.47, 16.81], [-5.65, 11.28, 18.8], [-7.05, 9.87, 18.77], [-7.07, 9.88, 20.81], [-5.64, 11.28, 20.78], [-5.65, 11.29, 22.79], [-7.06, 9.87, 22.77], [-8.47, 11.29, 6.92], [-9.88, 9.88, 6.86], [-7.06, 12.7, 8.84], [-8.46, 11.29, 8.84], [-8.47, 11.29, 10.82], [-9.88, 9.88, 10.82], [-9.88, 9.88, 12.82], [-8.47, 14.11, 12.82], [-8.47, 11.29, 14.81], [-9.88, 9.88, 14.81], [-7.06, 12.7, 16.81], [-5.64, 11.29, 16.81], [-8.46, 11.28, 18.79], [-7.05, 12.69, 18.76], [-7.06, 12.69, 20.79], [-8.45, 11.27, 20.75], [-8.5, 11.3, 22.77], [-7.07, 12.7, 22.74], [-2.82, 8.46, 6.92], [-4.23, 7.06, 6.86], [-4.23, 7.06, 8.84], [-5.64, 5.64, 8.84], [-2.82, 8.47, 10.82], [-4.23, 7.06, 10.82], [-4.23, 7.06, 12.82], [-5.64, 8.47, 12.82], [-5.64, 5.64, 14.81], [-4.23, 7.06, 14.81], [-4.23, 7.06, 16.81], [-2.82, 5.64, 16.81], [-2.83, 8.47, 18.78], [-4.24, 7.06, 18.75], [-4.24, 7.05, 20.74], [-2.84, 8.47, 20.71], [-2.81, 8.42, 22.74], [-4.27, 7.04, 22.59], [-5.65, 8.46, 6.92], [-7.05, 7.06, 6.86], [-4.23, 9.88, 8.84], [-5.64, 8.47, 8.84], [-5.64, 8.47, 10.82], [-7.06, 7.06, 10.82], [-7.06, 7.06, 12.82], [-5.64, 11.29, 12.82], [-5.64, 8.47, 14.81], [-7.06, 7.06, 14.81], [-7.06, 7.06, 16.81], [-2.82, 8.47, 16.81], [-5.66, 8.47, 18.79], [-4.24, 9.88, 18.77], [-4.24, 9.87, 20.8], [-5.66, 8.48, 20.75], [-5.63, 8.43, 22.72], [-4.23, 9.86, 22.77], [-0.0, 5.64, 6.92], [-1.41, 4.23, 6.86], [-1.41, 4.23, 8.84], [-2.82, 2.82, 8.84], [-0.0, 5.64, 10.82], [-1.41, 4.23, 10.82], [-1.41, 4.23, 12.82], [-2.82, 5.64, 12.82], [-2.82, 2.82, 14.81], [-1.41, 4.23, 14.81], [-1.41, 4.23, 16.81], [-0.0, 2.82, 16.81], [-2.81, 2.82, 18.79], [-1.4, 4.23, 18.76], [-1.4, 4.24, 20.79], [-2.8, 2.82, 20.74], [-2.83, 2.86, 22.76], [-1.4, 4.26, 22.74], [-2.82, 5.64, 6.92], [-4.23, 4.23, 6.86], [-1.41, 7.06, 8.84], [-2.82, 5.64, 8.84], [-2.82, 5.64, 10.82], [-4.23, 4.23, 10.82], [-4.23, 4.23, 12.82], [-2.82, 8.47, 12.82], [-2.82, 5.64, 14.81], [-4.23, 4.23, 14.81], [-1.41, 7.06, 16.81], [-0.0, 5.64, 16.81], [-2.82, 5.64, 18.77], [-4.22, 4.23, 18.75], [-4.22, 4.24, 20.72], [-2.8, 5.65, 20.69], [-2.83, 5.67, 22.68], [-4.18, 4.25, 22.55], [-11.29, 16.93, 6.92], [1.41, 1.41, 6.86], [1.41, 1.41, 8.84], [-14.11, 14.11, 8.84], [2.82, 2.82, 10.82], [1.41, 1.41, 10.82], [1.41, 1.41, 12.82], [0.0, 2.82, 12.82], [0.0, 0.0, 14.81], [1.41, 1.41, 14.81], [1.41, 1.41, 16.81], [-11.29, 14.11, 16.81], [-0.01, 0.01, 18.79], [1.41, 1.42, 18.77], [1.42, 1.42, 20.8], [-0.01, 0.02, 20.75], [-14.08, 14.1, 22.72], [-12.68, 15.53, 22.77], [-0.0, 2.82, 6.92], [-1.41, 1.41, 6.86], [1.41, 4.23, 8.84], [0.0, 2.82, 8.84], [-0.0, 2.82, 10.82], [-1.41, 1.41, 10.82], [-1.41, 1.41, 12.82], [0.0, 5.64, 12.82], [-0.0, 2.82, 14.81], [-1.41, 1.41, 14.81], [1.41, 4.23, 16.81], [2.82, 2.82, 16.81], [0.0, 2.82, 18.8], [-1.4, 1.41, 18.77], [-1.41, 1.42, 20.81], [0.01, 2.83, 20.78], [-0.0, 2.84, 22.8], [-1.4, 1.42, 22.77], [-4.01, 8.28, 53.62], [-4.44, 5.9, 52.43], [-7.76, 9.21, 52.19], [-5.17, 9.44, 51.07], [-1.44, 5.7, 50.77], [-5.25, 6.7, 50.06], [-8.61, 10.04, 49.72], [-6.01, 10.27, 48.6], [-2.31, 6.56, 48.44], [-2.74, 4.2, 47.21], [-5.76, 7.18, 46.23], [-3.36, 7.64, 45.0], [-6.72, 10.98, 44.82], [-6.95, 8.4, 43.72], [-3.27, 4.72, 43.43], [-4.23, 8.48, 42.66], [-7.61, 11.85, 42.37], [-7.84, 9.27, 41.26], [-4.14, 5.56, 41.08], [-1.74, 6.02, 39.86], [-4.76, 9.0, 38.87], [-5.19, 6.64, 37.64], [-8.55, 9.99, 37.46], [-5.96, 10.22, 36.36], [-2.28, 6.54, 36.07], [-6.06, 7.49, 35.3], [-2.38, 3.8, 35.01], [-6.84, 11.1, 33.91], [-3.14, 7.39, 33.73], [-3.57, 5.03, 32.5], [-6.59, 8.01, 31.52], [-4.17, 8.42, 30.32], [-7.5, 11.73, 30.16], [-7.75, 9.19, 29.01], [-4.07, 5.51, 28.86], [-5.04, 9.27, 27.96], [-1.35, 5.6, 27.73], [-8.67, 10.1, 26.54], [-4.97, 6.47, 26.57], [-2.6, 6.84, 25.35], [-11.07, 15.34, 53.62], [-11.49, 12.95, 52.43], [-0.71, 2.15, 52.19], [1.88, 2.38, 51.07], [-8.5, 12.76, 50.77], [-12.3, 13.75, 50.06], [-1.55, 2.99, 49.72], [1.04, 3.22, 48.6], [-9.36, 13.61, 48.44], [-9.79, 11.25, 47.21], [-12.81, 14.23, 46.23], [-10.42, 14.69, 45.0], [0.33, 3.93, 44.82], [0.1, 1.34, 43.72], [-10.33, 11.77, 43.43], [-11.29, 15.54, 42.66], [-0.56, 4.8, 42.37], [-0.78, 2.22, 41.26], [-11.19, 12.62, 41.08], [-8.8, 13.08, 39.86], [-11.82, 16.06, 38.87], [-12.25, 13.7, 37.64], [-1.49, 2.93, 37.46], [1.1, 3.17, 36.36], [-9.34, 13.6, 36.07], [-13.11, 14.54, 35.3], [-9.44, 10.86, 35.01], [0.21, 4.05, 33.91], [-10.2, 14.45, 33.73], [-10.63, 12.08, 32.5], [0.46, 0.96, 31.52], [-11.23, 15.47, 30.32], [-0.43, 4.69, 30.16], [-0.72, 2.12, 29.01], [-11.14, 12.55, 28.86], [2.03, 2.23, 27.96], [-8.41, 12.65, 27.74], [-1.61, 3.05, 26.53], [-12.1, 13.43, 26.57], [-9.66, 13.88, 25.35]], "relaxed_positions_A": [[-8.47, 14.11, 6.92], [-9.88, 12.7, 6.86], [-9.88, 12.7, 8.84], [-11.29, 11.29, 8.84], [-8.47, 14.11, 10.82], [-9.88, 12.7, 10.82], [-9.88, 12.7, 12.82], [-11.29, 14.11, 12.82], [-11.29, 11.29, 14.81], [-9.88, 12.7, 14.81], [-9.88, 12.7, 16.81], [-8.47, 11.29, 16.81], [-8.46, 14.11, 18.78], [-9.88, 12.69, 18.78], [-9.88, 12.69, 20.74], [-8.46, 14.1, 20.73], [-8.47, 14.11, 22.65], [-9.9, 12.67, 22.67], [-11.29, 14.11, 6.92], [-12.7, 12.7, 6.86], [-9.88, 15.52, 8.84], [-11.29, 14.11, 8.84], [-11.29, 14.11, 10.82], [-12.7, 12.7, 10.82], [-12.7, 12.7, 12.82], [-11.29, 16.93, 12.82], [-11.29, 14.11, 14.81], [-12.7, 12.7, 14.81], [-9.88, 15.52, 16.81], [-8.47, 14.11, 16.81], [-11.29, 14.11, 18.78], [-12.7, 12.7, 18.78], [-12.7, 12.71, 20.75], [-11.29, 14.12, 20.75], [-11.27, 14.11, 22.69], [-12.68, 12.7, 22.7], [-5.65, 11.29, 6.92], [-7.05, 9.88, 6.86], [-7.06, 9.88, 8.84], [-8.46, 8.47, 8.84], [-5.64, 11.29, 10.82], [-7.06, 9.88, 10.82], [-7.06, 9.88, 12.82], [-8.47, 11.29, 12.82], [-5.64, 11.29, 14.81], [-7.06, 9.88, 14.81], [-7.06, 9.88, 16.81], [-5.64, 8.47, 16.81], [-5.64, 11.28, 18.79], [-7.06, 9.87, 18.8], [-7.06, 9.87, 20.8], [-5.65, 11.28, 20.81], [-5.65, 11.28, 22.78], [-7.06, 9.87, 22.81], [-8.47, 11.29, 6.92], [-9.88, 9.88, 6.86], [-7.06, 12.7, 8.84], [-8.46, 11.29, 8.84], [-8.47, 11.29, 10.82], [-9.88, 9.88, 10.82], [-9.88, 9.88, 12.82], [-8.47, 14.11, 12.82], [-8.47, 11.29, 14.81], [-9.88, 9.88, 14.81], [-7.06, 12.7, 16.81], [-5.64, 11.29, 16.81], [-8.46, 11.28, 18.79], [-7.05, 12.69, 18.79], [-7.05, 12.69, 20.77], [-8.46, 11.27, 20.78], [-8.48, 11.28, 22.74], [-7.08, 12.7, 22.8], [-2.82, 8.46, 6.92], [-4.23, 7.06, 6.86], [-4.23, 7.06, 8.84], [-5.64, 5.64, 8.84], [-2.82, 8.47, 10.82], [-4.23, 7.06, 10.82], [-4.23, 7.06, 12.82], [-5.64, 8.47, 12.82], [-5.64, 5.64, 14.81], [-4.23, 7.06, 14.81], [-4.23, 7.06, 16.81], [-2.82, 5.64, 16.81], [-2.83, 8.47, 18.78], [-4.24, 7.06, 18.78], [-4.24, 7.06, 20.75], [-2.83, 8.47, 20.75], [-2.82, 8.45, 22.69], [-4.24, 7.03, 22.7], [-5.65, 8.46, 6.92], [-7.05, 7.06, 6.86], [-4.23, 9.88, 8.84], [-5.64, 8.47, 8.84], [-5.64, 8.47, 10.82], [-7.06, 7.06, 10.82], [-7.06, 7.06, 12.82], [-5.64, 11.29, 12.82], [-5.64, 8.47, 14.81], [-7.06, 7.06, 14.81], [-7.06, 7.06, 16.81], [-2.82, 8.47, 16.81], [-5.65, 8.47, 18.79], [-4.24, 9.88, 18.8], [-4.24, 9.88, 20.78], [-5.65, 8.47, 20.79], [-5.64, 8.45, 22.75], [-4.23, 9.85, 22.82], [-0.0, 5.64, 6.92], [-1.41, 4.23, 6.86], [-1.41, 4.23, 8.84], [-2.82, 2.82, 8.84], [0.0, 5.64, 10.82], [-1.41, 4.23, 10.82], [-1.41, 4.23, 12.82], [-2.82, 5.64, 12.82], [-2.82, 2.82, 14.81], [-1.41, 4.23, 14.81], [-1.41, 4.23, 16.81], [0.0, 2.82, 16.81], [-2.81, 2.82, 18.79], [-1.4, 4.23, 18.79], [-1.4, 4.23, 20.77], [-2.81, 2.82, 20.78], [-2.81, 2.84, 22.74], [-1.41, 4.26, 22.8], [-2.82, 5.64, 6.92], [-4.23, 4.23, 6.86], [-1.41, 7.06, 8.84], [-2.82, 5.64, 8.84], [-2.82, 5.64, 10.82], [-4.23, 4.23, 10.82], [-4.23, 4.23, 12.82], [-2.82, 8.47, 12.82], [-2.82, 5.64, 14.81], [-4.23, 4.23, 14.81], [-1.41, 7.06, 16.81], [0.0, 5.64, 16.81], [-2.82, 5.64, 18.78], [-4.23, 4.23, 18.78], [-4.22, 4.23, 20.74], [-2.81, 5.64, 20.73], [-2.82, 5.65, 22.65], [-4.21, 4.25, 22.67], [-11.29, 16.93, 6.92], [1.41, 1.41, 6.86], [1.41, 1.41, 8.84], [-14.11, 14.11, 8.84], [2.82, 2.82, 10.82], [1.41, 1.41, 10.82], [1.41, 1.41, 12.82], [0.0, 2.82, 12.82], [0.0, 0.0, 14.81], [1.41, 1.41, 14.81], [1.41, 1.41, 16.81], [-11.29, 14.11, 16.81], [-0.0, 0.01, 18.79], [1.41, 1.42, 18.8], [1.41, 1.42, 20.78], [0.0, 0.01, 20.79], [-14.09, 14.11, 22.75], [-12.67, 15.52, 22.82], [-0.0, 2.82, 6.92], [-1.41, 1.41, 6.86], [1.41, 4.23, 8.84], [0.0, 2.82, 8.84], [0.0, 2.82, 10.82], [-1.41, 1.41, 10.82], [-1.41, 1.41, 12.82], [0.0, 5.64, 12.82], [0.0, 2.82, 14.81], [-1.41, 1.41, 14.81], [1.41, 4.23, 16.81], [2.82, 2.82, 16.81], [0.0, 2.82, 18.79], [-1.41, 1.41, 18.8], [-1.4, 1.42, 20.8], [0.01, 2.83, 20.81], [0.01, 2.83, 22.78], [-1.4, 1.42, 22.81], [-4.04, 8.31, 53.83], [-4.47, 5.92, 52.63], [-7.79, 9.23, 52.39], [-5.2, 9.46, 51.28], [-1.47, 5.73, 50.97], [-5.28, 6.72, 50.26], [-8.64, 10.07, 49.92], [-6.04, 10.3, 48.8], [-2.34, 6.58, 48.65], [-2.76, 4.22, 47.42], [-5.79, 7.2, 46.43], [-3.39, 7.66, 45.2], [-6.75, 11.01, 45.02], [-6.98, 8.42, 43.92], [-3.3, 4.74, 43.63], [-4.26, 8.51, 42.86], [-7.64, 11.88, 42.57], [-7.87, 9.3, 41.47], [-4.16, 5.59, 41.29], [-1.77, 6.05, 40.06], [-4.79, 9.03, 39.08], [-5.22, 6.67, 37.85], [-8.58, 10.02, 37.67], [-5.99, 10.25, 36.57], [-2.31, 6.57, 36.28], [-6.09, 7.52, 35.51], [-2.41, 3.83, 35.22], [-6.87, 11.13, 34.11], [-3.17, 7.42, 33.93], [-3.6, 5.06, 32.7], [-6.62, 8.04, 31.72], [-4.22, 8.46, 30.5], [-7.53, 11.77, 30.37], [-7.78, 9.22, 29.23], [-4.07, 5.5, 29.0], [-5.08, 9.32, 28.17], [-1.37, 5.62, 27.91], [-8.68, 10.1, 26.77], [-4.93, 6.38, 26.68], [-2.52, 6.77, 25.5], [-11.09, 15.36, 53.83], [-11.52, 12.98, 52.63], [-0.74, 2.18, 52.39], [1.85, 2.41, 51.28], [-8.52, 12.79, 50.97], [-12.33, 13.78, 50.26], [-1.58, 3.02, 49.92], [1.02, 3.25, 48.8], [-9.39, 13.64, 48.65], [-9.82, 11.28, 47.42], [-12.84, 14.26, 46.43], [-10.45, 14.72, 45.2], [0.31, 3.95, 45.02], [0.08, 1.37, 43.92], [-10.36, 11.8, 43.63], [-11.31, 15.56, 42.86], [-0.58, 4.83, 42.57], [-0.81, 2.25, 41.47], [-11.22, 12.65, 41.29], [-8.83, 13.11, 40.06], [-11.85, 16.09, 39.08], [-12.27, 13.73, 37.85], [-1.52, 2.96, 37.67], [1.07, 3.2, 36.57], [-9.36, 13.63, 36.28], [-13.14, 14.57, 35.51], [-9.47, 10.89, 35.22], [0.18, 4.07, 34.11], [-10.23, 14.47, 33.93], [-10.65, 12.11, 32.7], [0.44, 0.98, 31.72], [-11.27, 15.51, 30.5], [-0.47, 4.72, 30.37], [-0.74, 2.15, 29.23], [-11.13, 12.55, 29.0], [1.98, 2.27, 28.17], [-8.43, 12.67, 27.91], [-1.62, 3.05, 26.77], [-12.01, 13.4, 26.68], [-9.58, 13.82, 25.5]], "largest_force_eV_per_A": 0.032}, "run_times": ["structure search with the learned potential PET-MAD and D3 (260 atoms): 527 s on 16 vCPUs (AMD EPYC).", "r²SCAN+rVV10 potentials and edges of a bulk crystal in our DFT code, 2 runs (2 to 10 atoms): 5 to 6 s each on 16 vCPUs (AMD EPYC).", "HSE06 band edges of a bulk crystal in our DFT code, 2 runs (2 to 10 atoms): 6 to 19 s each on 16 vCPUs (AMD EPYC, Intel Xeon).", "r²SCAN+rVV10 relaxation of a slab in our DFT code, 3 runs (80 to 260 atoms): 90 to 2,202 s each on 16 vCPUs (Intel Xeon).", "r²SCAN+rVV10 single point of a slab in our DFT code, 3 runs (80 to 260 atoms): 61 to 587 s each on 16 vCPUs (Intel Xeon)."]}